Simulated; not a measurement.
{"property": "local vibrational modes of a defect", "host": "monoclinic HfO₂", "formula": "HfO2", "defect": "C on a site of O paired with F on a site of O", "symbol": "C_O–F_O", "charge": "+2", "space_group_of_the_host": "P2_1/c", "series": ["Local modes of C on a site of O paired with another defect, in monoclinic HfO₂", "Local modes of C_O–F_O in monoclinic HfO₂, by charge", "Local modes of C_O–F_O(+2) across hosts"], "method": "Every value is calculated by DFT, and not measured, in the plane-wave PAW program VASP 6.6.1, and is in the meta-GGA r²SCAN unless it's under another method's name. The cell has 96 sites, on the lattice of r²SCAN in our DFT code, with one mean-value k-point, a cutoff of 500 eV and the PAW files C_GW_new, F_GW_new, Hf_sv_GW and O_GW_new. Its charge has a uniform background, and its forces no correction for that. Each run began with a rough one in PBEsol, from neutral atoms, whose mismatch in charge can set off a BRMIX warning there. The form and spin that it starts from were the lowest at this charge in HSE06, in a search of many sites, shapes and spins in our DFT code, on an earlier build, in which this charge is stable for some Fermi levels. That leaves out states whose carrier spreads into the host's bands. Such a search misses a lower form in about 4% of cases. r²SCAN relaxed that start, and moved each light atom (C#1 and F#2) by ±0.02 Å along three axes. The other force constants began as the perfect supercell's in r²SCAN, with guessed springs for new bonds. Those that a local mode needs were then calculated, by further moves along it, until at least 95% of it lay along calculated moves. That analysis is by our own code. To compare methods, the screened hybrid HSE06 and the GGAs PBEsol and RPBE were each set to relax the defect in that cell, and to move it there along the highest of those modes, up to three (only the highest of a degenerate set), allowing for a small change in their shape. All keep that one lattice. Each method's own would change its values. There is no dispersion term, spin–orbit coupling, temperature or zero-point expansion of the lattice.", "lab_check": "For modes of heavier atoms, r²SCAN passed a check against 45 measured lines in semiconductors, with none in an oxide. It found no mode for one. Its harmonic values of the rest were 2.0% off on average and 9% at worst, and its changes between defects in one host were 8% off, with the right sign in 269 of the 270 that were over 3%. HSE06 was about 2% off, and PBEsol and RPBE 3 to 4% too low. Over both H and heavier atoms, 45 isotope shifts were 4.6% off. Most of the measured lines were read in abstracts, reviews and tables, and no mode in a gap of the host's bands was among them.", "known_error": "In 95 defects in oxides, nitrides and other crystals with wide gaps, a cell of about twice this size changed local modes by 0.5% on average and 2.6% at most, but for one that relaxed otherwise. A 2×2×2 k-mesh changed those of about 120 defects by 0.2% on average and 3% at most. Harder PAW files at 950 eV changed 115 defects' modes by 0.5% on average and 7% at most. Moving every atom changed three defects' by at most 0.2%. A mode near a band's edge can count as local in one cell and not in another, and one can be missed if it's weakly localised, above all in a gap, or if it lies mostly on a displaced neighbour. Under 1,000 cm⁻¹ HSE06's values, which come from its forces, are now and then rough. ", "definitions": "A local mode here lies outside the perfect crystal's phonon bands (over 1% above their top, or in a gap and 2.5% clear of them), and has at least 30% of its kinetic energy on the light atoms and their neighbours. The defect's other atoms may have modes of their own, which are given apart, and only where they were calculated and lie over 2% above the bands. The point group is that of the atoms within about 3 Å of the defect, to 0.05 Å. Modes that it makes degenerate are given as one, at their mean, since the cell's shape and its k-points can split them, and can lower the point group too. Wavenumbers are harmonic unless they're called anharmonic, and are for each element's commonest isotope. Whether a mode shows in infrared absorption or Raman scattering isn't calculated. A light atom's force constants and own wavenumbers are with every other atom held, along its three principal axes, and aren't lines of a spectrum. Its quartiles are those of the wavenumbers among which its kinetic energy along that axis is shared once all atoms move. Inside the host's bands these are rough, since they rest mostly on the perfect crystal's force constants, and are no sharp lines. A small v is a vacancy.", "notes": ["In the search this charge was stable over less than 0.15 eV of Fermi levels in HSE06, so it may not occur in equilibrium."], "structure_in_r²SCAN": {"shape": "One C lies 0.99 Å from a 3-fold site of O, with 1 O at 1.46 Å and 2 Hf at 2.19 to 2.20 Å. One F lies on a 3-fold site of O, with 3 Hf at 2.16 to 2.24 Å, 5 O at 2.48 to 2.77 Å and 1 C at 2.74 Å. Those two atoms are 2.74 Å apart.", "point_group": "C1", "atoms_Å": {"C#1": "0.000 0.000 0.000", "F#2": "0.661 2.656 -0.079", "O#3": "-0.166 -0.665 1.293", "Hf#4": "-1.261 3.611 -0.281", "Hf#5": "-1.268 -1.761 -0.292", "Hf#6": "1.906 0.885 -0.656", "Hf#7": "1.340 3.169 1.972", "O#8": "2.830 1.993 0.926", "O#9": "-0.407 4.190 1.586", "O#10": "0.958 1.539 -2.430", "O#11": "-0.013 5.043 -0.992"}, "largest_force_left_eV/Å": 0.004}, "electrons_in_r²SCAN": {"net_spin_μB": 1, "moments_in_the_atoms'_spheres_μB": {"C#1": 0.42, "O#3": 0.06}, "least_gap_within_one_spin_at_the_k_point_eV": 1.82, "energies_of_other_net_spins_above_it_unrelaxed_eV": {"3 μB": 2.82}}, "top_of_the_host's_phonon_bands_in_r²SCAN": "820 cm⁻¹, from the force constants of a perfect cell of 144 sites. Those lack the long-range field of the longest longitudinal optical waves, which may lie higher, or in a gap. Without that field a gap among the optical bands can also close, and a mode in it then isn't listed.", "local_modes": [{"r²SCAN_wavenumber_cm⁻¹": 904, "degeneracy": 1, "lies": "10% above the host's phonon bands", "motion": "It mainly stretches O#3–C#1.", "shares_of_its_kinetic_energy": {"C#1": 0.7, "O#3": 0.26}, "moves_for_a_longest_of_1": {"C#1": "0.46 0.61 -0.64", "O#3": "0.01 -0.23 0.48"}, "changes_of_bonds_with_those_moves": {"C#1–O#3": 1.42, "C#1–Hf#5": 0.69, "C#1–Hf#6": -0.86}, "isotopes_in_r²SCAN": [{"change": "¹³C in place of ¹²C at C#1", "wavenumber_cm⁻¹": 880, "shift_cm⁻¹": -24.5}, {"change": "¹⁸O in place of ¹⁶O at O#3", "wavenumber_cm⁻¹": 892, "shift_cm⁻¹": -12.9}], "by_method_cm⁻¹": {"r²SCAN": 904, "HSE06": 949, "PBEsol": 935, "RPBE": 899}, "methods'_range_as_%_of_their_mean": 5.4}], "light_atoms_in_r²SCAN": [{"atom": "C#1", "neighbours_Å": {"O#3": 1.464, "Hf#5": 2.189, "Hf#6": 2.201}, "principal_axes": [{"axis": "-0.57 -0.64 0.51", "force_constant_eV/Å²": 28.2, "own_wavenumber_cm⁻¹": 799, "quartiles_cm⁻¹": [640, 900, 900]}, {"axis": "-0.69 0.04 -0.72", "force_constant_eV/Å²": 11.6, "own_wavenumber_cm⁻¹": 513, "quartiles_cm⁻¹": [270, 540, 640]}, {"axis": "-0.45 0.76 0.47", "force_constant_eV/Å²": 6.89, "own_wavenumber_cm⁻¹": 395, "quartiles_cm⁻¹": [330, 400, 450]}]}, {"atom": "F#2", "neighbours_Å": {"Hf#4": 2.156, "Hf#7": 2.221, "Hf#6": 2.241, "O#8": 2.481, "O#9": 2.503, "O#10": 2.62, "O#11": 2.642}, "principal_axes": [{"axis": "0.72 -0.69 -0.05", "force_constant_eV/Å²": 13.9, "own_wavenumber_cm⁻¹": 447, "quartiles_cm⁻¹": [370, 420, 500]}, {"axis": "0.38 0.33 0.86", "force_constant_eV/Å²": 9.39, "own_wavenumber_cm⁻¹": 367, "quartiles_cm⁻¹": [290, 350, 400]}, {"axis": "-0.58 -0.64 0.50", "force_constant_eV/Å²": 3.82, "own_wavenumber_cm⁻¹": 234, "quartiles_cm⁻¹": [170, 200, 220]}]}], "bonds_by_method_Å": {"C#1–O#3": {"r²SCAN": 1.464, "HSE06": 1.448, "PBEsol": 1.44, "RPBE": 1.464}, "mean from F#2 to Hf#4, Hf#7 and Hf#6": {"r²SCAN": 2.206, "HSE06": 2.205, "PBEsol": 2.207, "RPBE": 2.219}}, "host_crystal": {"primitive_cell_Å": ["5.1136 0.0000 -0.0068", "0.0000 5.1816 0.0000", "-0.8647 0.0000 5.2237"], "supercell_matrices": {"96 sites": [[0, 0, -2], [2, 0, 1], [-1, -2, 0]]}}, "run_times": ["r²SCAN relaxation, force constants and local modes, in VASP, in the small cell (96 atoms): 4,515 s on 32 vCPUs (Intel Xeon).", "HSE06 relaxation and displacements, in VASP, in the small cell (96 atoms): 7,244 s on 32 vCPUs (Intel Xeon).", "PBEsol relaxation and displacements, in VASP, in the small cell (96 atoms): 625 s on 32 vCPUs (AMD EPYC).", "RPBE relaxation and displacements, in VASP, in the small cell (96 atoms): 802 s on 32 vCPUs (AMD EPYC).", "r²SCAN single point at another spin, in VASP, in the small cell (96 atoms): 181 s on 32 vCPUs (Intel Xeon)."]}